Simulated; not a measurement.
{"property": "energy of a planar fault in a random alloy", "host": "Mo", "host_structure": "bcc", "alloy": "Mo(1−x)Ta(x) at x = 0.25", "fault": "midpoint of the slip by 1/2[1 -1 1] on (1 1 0)", "series": ["The midpoint of the slip by 1/2[1 -1 1] on (1 1 0) in bcc Mo(1−x)Ta(x)"], "definition": "The energy is the excess over the same cell before it slips, for each unit of area. The midpoint lies at or near the top of the slip's barrier. It's the mean over six planes, each slipped in turn, with no atoms changing places, and so with no segregation. The alloy is taken as random, in the host's structure, and needn't be stable so.", "method": "r²SCAN, with plane waves and PAW, in a leaning periodic cell of 72 atoms with no vacuum, and one fault in its 14 Å. The cell is a special quasirandom one of our own making, with as many guests in each plane, annealed so that their pairs, and the changes in those on slipping, are near a random alloy's. Its volume and atoms were relaxed. After each slip the atoms and the cell's height relaxed again, with each atomic plane's centre held sideways. The plane waves faded out smoothly about a cutoff of 450 eV, with Gaussian smearing of 0.2 eV, and energies are taken to zero width. It was relaxed on 3×3×2 k-points, and its energy is on 6×5×4. The DFT code's search for lower electronic states ran on each final structure, on the coarser mesh, and included magnetic ones. PBEsol and RPBE repeated every slip as single points on r²SCAN's structures, at 300 and 300 eV. The structures were scaled by 0.993 for PBEsol and 1.008 for RPBE, which brings the pure host to that functional's own volume. There is no spin–orbit coupling, and no vibration or temperature. r²SCAN took 3 such cells, from different seeds, and the energy is their mean. The other methods took the first alone, and add r²SCAN's change from that to the mean. The details below are the first's.", "known_errors": "The energy of slip hasn't been checked against measurements. Denser k-meshes moved three metallic alloys' energies by about 2 mJ/m² or less, which is up to a third of a small one. Six pure metals in this short cell were within 3 mJ/m² of their own records, which is 16% for Ag. Dilute cells from different seeds can be alike, and then understate the error. ", "fault_energy_mJ_per_m2": {"r2SCAN": 1634, "PBEsol": 1601, "RPBE": 1462}, "agreement": "The methods agree on the sign. They span 172, or 11% of their mean size.", "by_cell_r2SCAN_mJ_per_m2": [1632, 1633, 1636], "by_slip_mJ_per_m2": {"r2SCAN": [1643, 1663, 1634, 1615, 1601, 1639], "PBEsol": [1607, 1625, 1601, 1585, 1571, 1606], "RPBE": [1470, 1488, 1463, 1445, 1431, 1468]}, "standard_deviation_of_single_slips_r2SCAN_mJ_per_m2": 21.7, "at_the_fault_r2SCAN": {"on_the_coarser_mesh_mJ_per_m2": 1655, "expansion_along_the_normal_ang": 0.19, "bonds_across_a_plane": {"Mo–Mo": {"count": 13.5, "mean_ang": 2.81}, "Mo–Ta": {"count": 9.0, "mean_ang": 2.802}, "Ta–Ta": {"count": 1.5, "mean_ang": 2.834}}}, "before_the_slip_r2SCAN": {"a_ang": 3.185, "a_over_the_host's": 1.0109, "bonds_in_the_cell": {"Mo–Mo": {"count": 161.0, "mean_ang": 2.748}, "Mo–Ta": {"count": 110.0, "mean_ang": 2.766}, "Ta–Ta": {"count": 17.0, "mean_ang": 2.815}}, "mean_bader_charges_e": {"Mo": -0.16, "Ta": 0.47}, "cell_ang": [[7.356, -5.202, 0.0], [1.839, 10.403, 0.0], [0.0, 0.0, 13.514]], "atoms_ang": ["Mo 0.947 1.308 1.104", "Ta 7.343 -1.318 1.112", "Mo 3.706 1.310 1.129", "Mo 2.792 3.916 1.111", "Mo 6.425 1.305 1.112", "Mo 5.512 3.902 1.123", "Mo 1.838 6.490 1.118", "Mo 8.238 3.853 1.126", "Mo 4.584 6.485 1.125", "Ta 1.838 -1.296 1.177", "Ta 5.508 -3.911 1.136", "Mo 4.591 -1.286 1.133", "Ta -0.016 -0.011 3.364", "Mo 6.415 -2.575 3.423", "Mo 2.787 -0.026 3.402", "Ta 1.861 2.584 3.354", "Mo 5.503 0.000 3.378", "Mo 4.627 2.593 3.340", "Ta 0.919 5.249 3.379", "Mo 7.341 2.617 3.368", "Mo 3.701 5.210 3.377", "Mo 2.770 7.770 3.401", "Mo 6.402 5.207 3.375", "Mo 3.679 -2.598 3.380", "Ta 0.896 1.299 5.686", "Mo 7.348 -1.296 5.627", "Ta 3.703 1.300 5.631", "Mo 2.743 3.932 5.628", "Mo 6.455 1.259 5.623", "Ta 5.509 3.889 5.609", "Mo 1.854 6.528 5.630", "Mo 8.283 3.903 5.633", "Mo 4.603 6.527 5.634", "Mo 1.849 -1.311 5.627", "Mo 5.493 -3.885 5.619", "Mo 4.595 -1.320 5.642", "Mo 0.002 -0.003 7.893", "Mo 6.428 -2.592 7.874", "Mo 2.762 -0.007 7.874", "Mo 1.855 2.591 7.903", "Mo 5.517 0.004 7.876", "Mo 4.587 2.611 7.913", "Ta 0.951 5.189 7.876", "Ta 7.351 2.613 7.881", "Mo 3.686 5.201 7.879", "Mo 2.769 7.788 7.860", "Ta 6.424 5.252 7.901", "Mo 3.657 -2.587 7.868", "Mo 0.935 1.314 10.119", "Ta 7.383 -1.322 10.158", "Mo 3.687 1.329 10.127", "Mo 2.782 3.901 10.146", "Mo 6.429 1.301 10.154", "Mo 5.510 3.899 10.153", "Mo 1.836 6.487 10.142", "Mo 8.247 3.909 10.131", "Mo 4.599 6.485 10.133", "Ta 1.802 -1.293 10.091", "Mo 5.520 -3.903 10.145", "Ta 4.589 -1.296 10.126", "Ta -0.032 0.016 12.393", "Mo 6.408 -2.592 12.364", "Ta 2.815 0.017 12.374", "Mo 1.845 2.619 12.390", "Mo 5.556 0.012 12.394", "Mo 4.603 2.612 12.387", "Mo 0.934 5.204 12.391", "Mo 7.325 2.606 12.392", "Mo 3.693 5.165 12.391", "Ta 2.747 7.749 12.385", "Mo 6.396 5.184 12.378", "Mo 3.682 -2.627 12.407"]}, "run_times": ["r²SCAN relaxation of the perfect crystal, in the DFT code (1 atoms): 13 s on 8 vCPUs (AMD EPYC).", "r²SCAN relaxation and single point of the perfect alloy, in the DFT code, 3 runs (72 atoms): 871 to 889 s each on 16 vCPUs (AMD EPYC).", "r²SCAN relaxation and single point of the alloy, slipped on one plane, in the DFT code, 18 runs (72 atoms): 729 to 988 s each on 16 vCPUs (AMD EPYC).", "PBEsol search for the perfect crystal's volume, in the DFT code (1 atoms): 5 s on 8 vCPUs (AMD EPYC).", "PBEsol single points on r²SCAN's structures, in the DFT code, 7 runs (72 atoms): 210 to 280 s each on 16 vCPUs (AMD EPYC).", "RPBE search for the perfect crystal's volume, in the DFT code (1 atoms): 6 s on 8 vCPUs (AMD EPYC).", "RPBE single points on r²SCAN's structures, in the DFT code, 7 runs (72 atoms): 210 to 275 s each on 16 vCPUs (AMD EPYC)."]}